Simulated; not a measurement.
{"reaction": "ScCp2Cl + SiH3 → ScCp2 + SiH3Cl", "what": "Abstraction in the gas: SiH3 takes Cl from Sc.", "abbreviations": {"Cp": "cyclopentadienyl, C5H5"}, "about": "One reaction of two uncharged molecules in the gas. The first is a precursor for atomic layer or chemical vapour deposition, a fragment of one or the product of its earlier exchanges, and the other a co-reactant, etchant, by-product or radical that it may meet. Such reactions run where doses overlap, and are only analogues of those on a surface. The reaction was listed by rule, so the same pair may react faster in another way, and its molecules may never have been made. Each is taken as a monomer, though some, such as BH3 and many of Al's, dimerise. Formulas show which atoms are joined, and no multiple bonds.", "method": {"program": "PySCF 2.15.1, in Gaussian basis sets with density fitting. Elements beyond Kr have scalar-relativistic core potentials, and lighter ones no relativity.", "search": "The learned potential OrbMol-v2 searched each molecule's shapes, conformers and spins. It sought the path from random guesses with the bonds half made, and by drawing the free molecules together, and followed each saddle down on both sides. Isomers of one complex are taken to interconvert freely.", "structures": "The lowest few forms of each molecule and the lowest path's saddles were relaxed in ωB97X-D3(BJ), in def2-TZVP with def2-SVP on C and H. So were that path's intermediates, and the reactants' complex and the deepest one where the potential binds them by over 34 kJ/mol, in one whole spin. That functional also gave the harmonic vibrations (by finite differences), the dipoles, the Mayer bond orders and the Hirshfeld charges, whose free atoms are spherical, spin-restricted Hartree–Fock ones.", "energies": "Single points on those structures in def2-TZVPD, with no counterpoise correction. ωB97M-V is the main method, and each molecule has the spin that is lowest in it. Open shells are unrestricted, and so is a singlet saddle, pair's complex or molecule with a partly filled d shell, where ωB97X-D3(BJ) finds that lower. Those states were tested for stability only in that functional, from which the others start. The d⁰ molecules of Cr, Ru and Os were tested too, unless a doubt says otherwise, but are taken as open shells only where all four functionals prefer that by 8 kJ/mol or more, since exact exchange favours it. Other singlet molecules are restricted and untested. r²SCAN has no exact exchange, and usually puts barriers too low. Spin–orbit coupling is left out, but for the levels of free O, OH and halogen atoms, which are from separate first-order PBE0 runs in our DFT code.", "thermal_terms": "Ideal gases at 1 bar, of rigid rotors with unscaled harmonic vibrations, each in one conformer. The entropy of modes under about 100 cm⁻¹ is damped by Grimme's formula. All the methods share these terms.", "rates": "Transition-state theory from the free reactants over each saddle, with Eckart's tunnelling. That is in series with their meeting, as hard spheres 5 Å across, and with the products' parting, by detailed balance with such a meeting (or for a single product, with its falling apart at kT/h). They're forward rates, in the limit of high pressure, with any complex in a steady state. An error of 10 kJ/mol changes one eightfold at 300 °C. The shared entropies' error can be tenfold too, and isn't in the spread."}, "known_errors": ["Against measurements on small molecules, ωB97M-V missed three of our five marks. Its reaction enthalpies are off by 7 kJ/mol on average (8%) in 27 cases with no transition metal, which passed, and by 20 (24%) in 14 with one, which missed. Its 16 rates of abstraction are off threefold on average, which passed. Its 12 other rates are off twentyfold, and their changes between like cases by 106%, which missed. The worst are its only two of transition metals: Ti(NMe2)4 with NH3 is ten million times too slow, for no known reason, and Fe(CO)4 with H2, which changes spin, 20,000 times too fast. Its 20 activation energies are off by 7 kJ/mol (42%), which missed. In that order CCSD(T), which lacks that Ti case, is off by 6%, 16%, elevenfold, eightfold and 21%. Four more cases have no calculated rate. Nearly all the rates are of silanes and germanes, and none is of Mo, W, Ru, Rh or Ir, nor of an exchange between centres, a silylation, an addition to an oxo or a transfer of O.", "In 47 random cases with a rate, most of them small, a separate search from other random starts gave one over ten times higher in 1 (2%), by 300,000 times, and over ten times lower in 2.", "DFT refines only the potential's lowest saddle for a stage, unless that fails. "], "molecules": {"ScCp2Cl": {"spin": "singlet", "reacting_bonds": ["Sc–Cl 2.37 Å, order 1.00"], "charges_e": ["Sc +0.44"], "dipole_D": 3.62, "symmetry_number": 1}, "SiH3": {"spin": "doublet", "dipole_D": 0.01, "symmetry_number": 3}, "ScCp2": {"spin": "doublet", "charges_e": ["Sc +0.34"], "dipole_D": 0.02, "symmetry_number": 10}, "SiH3Cl": {"spin": "singlet", "reacting_bonds": ["Si–Cl 2.05 Å, order 1.13"], "charges_e": ["Si +0.34"], "dipole_D": 1.34, "symmetry_number": 3}}, "reaction_enthalpy_at_298_K_kJ_mol": {"ωB97M-V": 18.8, "PW6B95-D3(BJ)": 30.1, "PBE0-D3(BJ)": 31.3, "r²SCAN-D4": 44.7, "range": "25.9 kJ/mol, 83% of their mean size", "signs": "agree"}, "of_which_zero_point_kJ_mol": 1.9, "ωB97M-V_reaction_free_energy_at_1_bar_kJ_mol": {"100 °C": 17.8, "200 °C": 18.2, "300 °C": 18.7, "400 °C": 19.3}, "paths": [{"whole_spin": "doublet", "tries": 296, "path": "The lowest found. A lower one may exist.", "stages": [{"saddle_between": "the reactants' complex and the products' complex, by descents on the potential, whose saddle is like this one", "imaginary_mode_cm-1": "272i", "enthalpy_over_the_free_reactants_at_298_K_kJ_mol": {"ωB97M-V": -26.3, "PW6B95-D3(BJ)": -37.1, "PBE0-D3(BJ)": -33.7, "r²SCAN-D4": -27.9, "range": "10.8 kJ/mol, 35% of their mean size", "signs": "agree"}, "of_which_zero_point_kJ_mol": 8.5, "entropy_at_298_K_J_mol_K": -177.3, "parting": ["Sc–Cl 2.70 Å, order 0.45"], "forming": ["Si–Cl 2.27 Å, order 0.69"], "other_bonds_between_the_two": ["Sc–Si 2.61 Å, order 0.55", "Sc–H 2.42 Å, order 0.18"], "charge_on_the_first_reactants_atoms_e": 0.0, "spin_on_them": 0.61, "structure_Å": "Sc 0.00 0.00 0.00; C 1.61 -1.84 -0.11; H 2.64 -1.63 -0.40; C 0.54 -2.16 -0.98; H 0.61 -2.30 -2.06; C -0.62 -2.36 -0.19; H -1.61 -2.61 -0.56; C -0.27 -2.13 1.16; H -0.95 -2.19 2.02; C 1.11 -1.81 1.21; H 1.68 -1.59 2.11; C 0.73 1.36 1.91; H 1.48 0.97 2.59; C 0.98 2.13 0.75; H 1.96 2.43 0.38; C -0.27 2.42 0.13; H -0.42 3.02 -0.76; C -1.29 1.84 0.93; H -2.36 1.89 0.72; C -0.68 1.18 2.02; H -1.20 0.63 2.81; Cl -1.86 0.19 -1.94; Si 0.29 0.65 -2.51; H 0.50 -0.31 -3.62; H 0.15 2.03 -3.04; H 1.61 0.65 -1.68"}], "lowest_complexes_found": [{"what": "the reactants' complex", "enthalpy_over_the_free_reactants_at_298_K_kJ_mol": {"ωB97M-V": -38.8, "PW6B95-D3(BJ)": -50.8, "PBE0-D3(BJ)": -49.1, "r²SCAN-D4": -44.1, "range": "12.0 kJ/mol, 26% of their mean size", "signs": "agree"}, "entropy_at_298_K_J_mol_K": -162.1, "parting": ["Sc–Cl 2.46 Å, order 0.73"], "forming": ["Si–Cl 2.62 Å, order 0.35"], "other_bonds_between_the_two": ["Sc–Si 2.80 Å, order 0.44"], "charge_on_the_first_reactants_atoms_e": 0.01, "spin_on_them": 0.47}]}], "rates": {"°C": [100, 200, 300, 400], "log10_rate_constant_cm3_per_molecule_and_s": {"ωB97M-V": [-12.3, -12.6, -12.9, -13.1], "PW6B95-D3(BJ)": [-13.6, -12.7, -12.3, -12.4], "PBE0-D3(BJ)": [-13.7, -12.9, -12.5, -12.6], "r²SCAN-D4": [-15.6, -14.3, -13.5, -13.2], "range": [3.3, 1.7, 1.2, 0.8]}, "ωB97M-V_log10_chance_per_collision": [-2.9, -3.3, -3.6, -3.9], "ωB97M-V_limited_at_300_°C_by": "a saddle", "ωB97M-V_tunnelling_factor_at_the_highest_saddle": [1.0, 1.0, 1.0, 1.0]}, "doubts": ["Some of these results are doubtful; see the notes after them."], "notes_on_the_results": {"doubts": ["Its highest saddle lies below the free reactants in electronic energy, where transition-state theory overstates the rate. No barrier was sought on the way into the complex before it."]}, "run_times": ["search over shapes, conformers and spins, with the learned potential OrbMol-v2, 4 runs (4 to 22 atoms): 12 to 123 s each on 4 vCPUs (AMD EPYC, Intel Xeon).", "ωB97X-D3(BJ) relaxations and vibrations, and single points in four functionals, in PySCF, 2 runs (21 to 22 atoms): 3,565 to 3,930 s each on 8 vCPUs (AMD EPYC).", "ωB97X-D3(BJ) relaxations and vibrations, and single points in four functionals, in PySCF, 2 runs (4 to 5 atoms): 22 to 37 s each on 4 vCPUs (AMD EPYC).", "search for a reaction's path, with the learned potential OrbMol-v2, 2 runs (26 atoms): 1,475 to 1,831 s each on 16 vCPUs (AMD EPYC, Intel Xeon).", "ωB97X-D3(BJ) saddle search and vibrations, and single points in four functionals, in PySCF (26 atoms): 3,258 s on 16 vCPUs (AMD EPYC).", "ωB97X-D3(BJ) relaxation of a complex, its vibrations, and single points in four functionals, in PySCF (26 atoms): 3,937 s on 16 vCPUs (AMD EPYC)."]}